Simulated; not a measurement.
{"material": "I4₁/a CaMoO₄(001) on P2₁/c La₂Si₂O₇(011)", "family": "junctions of semiconductors and insulators", "design": {"substrate": "La2Si2O7", "film": "CaMoO4", "fit": 1}, "method": "One abrupt interface between two stoichiometric slabs in vacuum, at 0 K, with the film strained to the substrate. Indices are on the axes of each space group's standard setting. Each crystal was relaxed beforehand in r²SCAN+rVV10 in VASP. The learned potential PET-MAD ranked its faces and endings, and with D3 chose the arrangement, and but for magnetic metals and some other magnets set the film's thinning and inner displacements and each slab's far face, which DFT holds as they are. r²SCAN+rVV10 in our DFT code (PAW, 480 eV, dipole correction) relaxed up to 6 Å on each side of the interface, and the same atoms of each slab alone, for up to three pairs of endings. The values are those of the pair with the highest work of separation less the cost of its two cuts, which is the potential's less what the bare slabs gain in DFT. Band edges are those of the unstrained bulk crystals in HSE06, plus any spin–orbit shift from r²SCAN in VASP, lined up by the atoms' potentials in each slab's middle, and followed to the interface along any field there.", "check_against_measurements": {"summary": "The valence offsets were compared with published measurements on 103 pairs, whatever face was measured, and the conduction offsets on 40, many of them derived from measured gaps. They were 0.91 and 0.93 eV off (root mean square). Half of the valence offsets were within 0.38 eV, but 19 missed by over 1 eV, and the worst by 3.9 eV. Sorted afterwards, those with a face that is said to be made neutral by a partly filled plane, or with a warning of a field, did no better than predicting no change, and those with a gap of over 6 eV were about 1.2 eV off. The work and the dipole are unchecked. About a fifth of the library was added after this comparison: most of its magnets, ordered alloys and semimetals, every crystal of over 24 atoms, and those with Pr, Nd or a noble gas.", "properties": {"valence offset": {"bar": "missed, with a mean error in a change of 0.92 eV, against a bar of 0.35 and 1.76 for predicting no change", "least_change_taken_as_resolved": "0.95 eV"}, "conduction offset": {"bar": "missed, with a mean error in a change of 0.70 eV, against a bar of 0.35 and 1.42 for predicting no change", "least_change_taken_as_resolved": "0.95 eV"}}}, "known_limit": "Our DFT code often warns that a k-mesh, which is shifted off Γ, lacks the crystal's symmetry. For 107 bulk crystals with that warning, the HSE06 gaps were within 0.1 eV of VASP's. Its effect on the slabs is untested.", "warnings": ["Only those faces of La₂Si₂O₇ that have small cells were tried, so it may have one of lower energy.", "Nothing tests how far the two crystals would react in time, or whether this interface could be grown. Other faces, endings or oxygen contents can give very different values."], "caution": "Some of these results are doubtful; see the notes after them.", "substrate": {"formula": "La2Si2O7", "space_group": "P2_1/c", "lattice_lengths_A": [5.424, 8.746, 14.177], "face": "(011)", "cells_in_the_ending": 1, "outer_planes_before_relaxing": "La, La at 0.4 Å, O₂ at 0.9 Å, O₃ at 1.4 Å (the cut goes through a plane of La₂O, and leaves it partly filled, with La)", "on_the_relaxed_bare_face": "each element's outermost atom lies at a depth of 0.0 Å for La, 0.2 Å for O and 1.2 Å for Si", "hse06_gap_eV": 6.95, "r2scan_rvv10_gap_without_spin_orbit_coupling_eV": 5.57, "spin_orbit_coupling_included": true, "bare_ionisation_energy_eV": 5.21, "bare_electron_affinity_eV": -1.74}, "film": {"formula": "CaMoO4", "space_group": "I4_1/a", "lattice_lengths_A": [5.209, 5.209, 11.305], "face": "(001)", "cells_in_the_ending": 1, "outer_planes_before_relaxing": "O₂, CaMo at 1.0 Å, O₂ at 1.9 Å, O₂ at 2.8 Å", "on_the_relaxed_bare_face": "each element's outermost atom lies at a depth of 0.0 Å for O, 1.0 Å for Mo and 1.0 Å for Ca", "note": "The lattice lengths are the unstrained crystal's, and the bare levels the strained film's.", "hse06_gap_eV": 4.82, "r2scan_rvv10_gap_without_spin_orbit_coupling_eV": 3.75, "spin_orbit_coupling_included": true, "bare_ionisation_energy_eV": 8.51, "bare_electron_affinity_eV": 3.69}, "fit": "3 cells of CaMoO₄(001) on 1 of La₂Si₂O₇(011), with [100] along [100], in 85.6 Å² and 258 atoms; the film is strained by +4.2% and +1.0% in the plane and −1.7% along its normal", "values": {"valence_offset_eV": -0.95, "conduction_offset_eV": -3.08, "work_of_separation_J_per_m2": 0.81, "shortest_distance_across_A": 2.2, "interface_dipole_eV": 2.34, "alignment": "staggered (type II), with the lower conduction edge in CaMoO₄ and the higher valence edge in La₂Si₂O₇"}, "standard_errors": {}, "definitions": {"valence_offset_eV": "The film's valence edge less the substrate's.", "conduction_offset_eV": "The film's conduction edge less the substrate's.", "work_of_separation_J_per_m2": "The energy to part the interface into two relaxed slabs, with the film still strained.", "shortest_distance_across_A": "The shortest distance between an atom of the substrate and one of the film.", "interface_dipole_eV": "How far joining raises the film's levels against the substrate's, from where a common vacuum level puts them."}, "search": ["the learned potential PET-MAD, with D3's dispersion, relaxed 32 placings, and has a work of separation of 0.88 J/m² for this one", "La₂Si₂O₇ ends, before relaxing and in one cell of its face, in La, La at 0.4 Å, O₂ at 0.9 Å, O₃ at 1.4 Å (the cut goes through a plane of La₂O, and leaves it partly filled, with La)", "CaMoO₄ ends, before relaxing and in one cell of its face, in O₂, CaMo at 1.0 Å, O₂ at 1.9 Å, O₂ at 2.8 Å"], "other_endings": [], "bonding": "shortest distance across 2.20 Å (Mo–O, the film's atom first); contacts within 1.17 times their covalent radii and 0.7 Å of both atoms' shortest: Mo–O 1.2 per nm² at 2.20 Å, O–La 7.0 per nm² at 2.36–2.92 Å, Ca–O 3.5 per nm² at 2.42–2.59 Å", "structure": {"cell_A": [[5.424, 0.0, 0.0], [-0.094, 15.782, 0.0], [0.0, 0.0, 56.0]], "symbols": "La La O O O O O La O Si O O Si O Si Si O O O La O O O O La O O O Si Si O Si O O Si O La O O O O O La La La La O O O O O La O Si O O Si O Si Si O O O La O O O O La O O O Si Si O Si O O Si O La O O O O O La La La La O O O O O La O Si O O Si O Si Si O O O La O O O O La O O O Si Si O Si O O Si O La O O O O O La La O O Ca Mo O O O O Ca Mo O O O O Ca Mo O O O O Ca Mo O O O O Ca Mo O O O O Ca Mo O O O O Ca Mo O O O O Ca Mo O O O O Ca Mo O O O O Ca Mo O O O O Ca Mo O O O O Ca Mo O O O O Ca Mo O O O O Ca Mo O O O O Ca Mo O O O O Ca Mo O O O O Ca Mo O O O O Ca Mo O O O O Ca Mo O O O O Ca Mo O O O O Ca Mo O O", "substrate_atoms": 132, "positions_from_the_learned_potential_A": [[4.16, 8.81, 7.49], [4.36, 2.79, 7.7], [2.6, 10.46, 7.71], [-0.06, 10.71, 8.07], [1.25, 2.45, 7.92], [4.0, 0.8, 8.31], [0.51, 7.66, 8.15], [3.93, 12.67, 8.7], [2.92, 4.25, 8.89], [1.4, 10.67, 8.8], [3.04, 7.55, 9.01], [0.16, 4.46, 8.97], [1.49, 3.54, 9.1], [5.3, 14.54, 9.37], [1.48, 7.85, 9.44], [4.06, 15.57, 9.56], [1.75, 12.05, 9.53], [2.79, 14.56, 9.69], [1.4, 9.43, 9.87], [4.2, 5.78, 10.34], [1.45, 2.93, 10.64], [1.0, 6.94, 10.67], [4.53, 12.32, 10.79], [4.27, 0.71, 10.9], [1.28, 13.65, 11.28], [3.96, 10.02, 11.86], [2.75, 4.85, 12.03], [3.74, 7.36, 12.11], [1.52, 3.78, 12.03], [4.14, 11.61, 12.17], [0.16, 4.64, 12.31], [4.21, 0.27, 12.45], [-0.08, 15.01, 12.8], [2.79, 12.22, 12.84], [3.97, 8.76, 12.85], [2.75, 15.26, 12.88], [1.4, 6.82, 13.01], [-0.04, 11.92, 13.17], [1.87, 2.88, 13.32], [4.5, 1.54, 13.41], [5.34, 8.67, 13.75], [2.75, 8.84, 13.95], [4.08, 3.81, 14.14], [1.36, 0.88, 14.3], [4.07, 13.66, 14.58], [1.35, 10.73, 14.74], [2.68, 5.7, 14.93], [0.09, 5.87, 15.14], [0.93, 13.0, 15.47], [3.55, 11.66, 15.56], [0.04, 2.62, 15.71], [4.02, 7.72, 15.88], [2.58, 15.06, 16.0], [1.45, 5.78, 16.03], [2.63, 2.32, 16.04], [-0.01, 15.32, 16.08], [1.21, 14.27, 16.43], [5.3, 9.88, 16.53], [1.28, 2.92, 16.72], [3.94, 10.74, 16.83], [1.74, 7.15, 16.83], [2.71, 9.69, 16.94], [1.45, 4.51, 17.03], [4.11, 0.99, 17.52], [1.22, 13.83, 17.99], [0.89, 2.11, 18.06], [4.54, 7.59, 18.1], [4.11, 11.64, 18.17], [1.32, 8.71, 18.64], [3.98, 5.18, 19.13], [2.71, 0.0, 19.22], [3.69, 2.54, 19.33], [1.39, 14.73, 19.33], [4.15, 6.77, 19.44], [0.03, 15.59, 19.63], [4.12, 11.21, 19.74], [5.34, 10.16, 20.08], [2.79, 7.38, 20.12], [3.97, 3.91, 20.13], [2.75, 10.42, 20.16], [1.4, 1.97, 20.29], [5.38, 7.08, 20.45], [1.78, 13.81, 20.6], [4.4, 12.47, 20.69], [5.34, 3.82, 21.03], [2.75, 3.99, 21.23], [3.98, 14.75, 21.42], [1.26, 11.81, 21.58], [4.07, 8.82, 21.86], [1.35, 5.88, 22.02], [2.68, 0.85, 22.21], [0.09, 1.02, 22.42], [0.93, 8.15, 22.75], [3.55, 6.81, 22.84], [-0.05, 13.55, 22.99], [4.02, 2.88, 23.16], [2.58, 10.21, 23.28], [1.45, 0.97, 23.29], [2.5, 13.27, 23.39], [0.0, 10.46, 23.38], [1.22, 9.4, 23.75], [5.3, 5.08, 23.84], [1.16, 13.9, 24.05], [3.91, 5.91, 24.11], [1.73, 2.39, 23.95], [2.74, 4.79, 24.12], [1.36, 15.51, 24.32], [4.06, 11.92, 24.96], [1.2, 8.91, 25.32], [0.73, 13.28, 25.47], [4.65, 2.27, 25.26], [3.85, 6.88, 25.39], [1.23, 3.88, 25.79], [4.39, 0.31, 27.12], [2.52, 10.93, 26.39], [3.51, 13.52, 26.92], [1.27, 9.92, 26.62], [4.18, 1.94, 26.76], [-0.01, 10.91, 26.64], [3.93, 6.23, 26.9], [5.27, 5.35, 26.87], [2.63, 2.26, 26.97], [3.96, 14.67, 27.95], [2.57, 5.39, 27.18], [1.36, 12.64, 27.64], [5.3, 2.63, 27.7], [1.4, 9.21, 28.07], [4.17, 7.39, 27.98], [-0.03, 14.35, 28.69], [2.71, 14.99, 28.96], [1.09, 6.95, 28.14], [1.27, 0.84, 28.17], [2.09, 15.66, 48.51], [0.39, 2.85, 48.51], [4.0, 1.37, 47.47], [1.27, 4.0, 47.53], [5.32, 15.43, 46.66], [2.6, 3.09, 46.66], [2.58, 0.51, 45.76], [0.01, 2.23, 45.76], [3.99, 4.0, 44.84], [1.29, 1.37, 44.85], [0.51, 0.13, 43.86], [2.08, 2.62, 43.86], [4.8, 2.62, 43.0], [3.22, 0.11, 43.0], [1.28, 4.0, 42.03], [4.01, 1.37, 42.02], [2.71, 2.14, 41.06], [5.3, 0.6, 41.06], [5.29, 3.23, 40.22], [2.63, 15.29, 40.22], [1.3, 1.37, 39.25], [3.99, 4.0, 39.26], [3.21, 2.75, 38.28], [4.72, 15.77, 38.28], [2.01, 15.77, 37.45], [0.49, 2.74, 37.44], [4.01, 1.37, 36.47], [1.28, 4.0, 36.46], [-0.08, 15.29, 35.5], [2.58, 3.23, 35.5], [2.58, 0.57, 34.66], [-0.01, 2.13, 34.64], [3.98, 4.04, 33.78], [1.28, 1.33, 33.72], [0.48, 0.08, 32.73], [2.07, 2.59, 32.71], [4.7, 2.8, 31.89], [3.15, 0.12, 31.89], [1.19, 3.99, 31.08], [3.86, 1.49, 31.01], [2.58, 2.2, 29.99], [5.21, 0.84, 30.1], [2.12, 10.4, 48.51], [0.33, 13.37, 48.51], [3.94, 11.89, 47.47], [1.21, 14.52, 47.53], [5.35, 10.17, 46.66], [2.53, 13.61, 46.66], [2.51, 11.03, 45.76], [-0.05, 12.75, 45.76], [3.93, 14.52, 44.84], [1.23, 11.89, 44.85], [0.45, 10.65, 43.86], [2.02, 13.14, 43.86], [4.73, 13.14, 43.0], [3.16, 10.63, 43.0], [1.22, 14.52, 42.03], [3.95, 11.89, 42.02], [2.65, 12.66, 41.06], [5.24, 11.13, 41.06], [5.22, 13.75, 40.22], [2.66, 10.03, 40.22], [1.23, 11.89, 39.25], [3.93, 14.52, 39.26], [3.14, 13.27, 38.28], [4.75, 10.51, 38.28], [2.04, 10.51, 37.45], [0.43, 13.26, 37.44], [3.94, 11.89, 36.47], [1.22, 14.52, 36.46], [-0.05, 10.03, 35.5], [2.51, 13.76, 35.5], [2.54, 11.11, 34.59], [-0.07, 12.66, 34.59], [3.93, 14.5, 33.69], [1.24, 11.89, 33.67], [0.47, 10.65, 32.64], [2.04, 13.13, 32.68], [4.71, 13.22, 31.73], [3.25, 10.47, 31.72], [1.22, 14.46, 30.92], [4.01, 11.83, 30.83], [2.66, 12.4, 29.85], [5.32, 11.2, 29.84], [2.15, 5.14, 48.51], [0.36, 8.11, 48.51], [3.97, 6.63, 47.47], [1.24, 9.26, 47.53], [5.38, 4.91, 46.66], [2.56, 8.35, 46.66], [2.54, 5.77, 45.76], [-0.02, 7.49, 45.76], [3.96, 9.26, 44.84], [1.26, 6.63, 44.85], [0.48, 5.39, 43.86], [2.05, 7.88, 43.86], [4.77, 7.88, 43.0], [3.19, 5.37, 43.0], [1.25, 9.26, 42.03], [3.98, 6.63, 42.02], [2.68, 7.4, 41.06], [5.27, 5.86, 41.06], [5.25, 8.49, 40.22], [2.69, 4.77, 40.22], [1.26, 6.63, 39.25], [3.96, 9.26, 39.26], [3.17, 8.01, 38.28], [4.78, 5.25, 38.28], [2.07, 5.25, 37.45], [0.46, 8.0, 37.44], [3.98, 6.63, 36.47], [1.25, 9.26, 36.46], [-0.02, 4.77, 35.5], [2.54, 8.49, 35.5], [2.56, 5.88, 34.66], [5.37, 7.44, 34.61], [3.98, 9.25, 33.67], [1.28, 6.69, 33.71], [0.49, 5.43, 32.73], [2.06, 7.96, 32.74], [4.81, 7.94, 31.63], [3.19, 5.32, 31.91], [1.33, 9.4, 30.78], [3.95, 6.57, 30.9], [2.48, 7.24, 30.14], [5.19, 5.65, 29.98]], "relaxed_positions_A": [[4.16, 8.81, 7.49], [4.36, 2.79, 7.7], [2.6, 10.46, 7.71], [-0.06, 10.71, 8.07], [1.25, 2.45, 7.92], [4.0, 0.8, 8.31], [0.51, 7.66, 8.15], [3.93, 12.67, 8.7], [2.92, 4.25, 8.89], [1.4, 10.67, 8.8], [3.04, 7.55, 9.01], [0.16, 4.46, 8.97], [1.49, 3.54, 9.1], [5.3, 14.54, 9.37], [1.48, 7.85, 9.44], [4.06, 15.57, 9.56], [1.75, 12.05, 9.53], [2.79, 14.56, 9.69], [1.4, 9.43, 9.87], [4.2, 5.78, 10.34], [1.45, 2.93, 10.64], [1.0, 6.94, 10.67], [4.53, 12.32, 10.79], [4.27, 0.71, 10.9], [1.28, 13.65, 11.28], [3.96, 10.02, 11.86], [2.75, 4.85, 12.03], [3.74, 7.36, 12.11], [1.52, 3.78, 12.03], [4.14, 11.61, 12.17], [0.16, 4.64, 12.31], [4.21, 0.27, 12.45], [-0.08, 15.01, 12.8], [2.79, 12.22, 12.84], [3.97, 8.76, 12.85], [2.75, 15.26, 12.88], [1.4, 6.82, 13.01], [-0.04, 11.92, 13.17], [1.87, 2.88, 13.32], [4.5, 1.54, 13.41], [5.34, 8.67, 13.75], [2.75, 8.84, 13.95], [4.08, 3.81, 14.14], [1.36, 0.88, 14.3], [4.07, 13.66, 14.58], [1.35, 10.73, 14.74], [2.68, 5.7, 14.93], [0.09, 5.87, 15.14], [0.93, 13.0, 15.47], [3.55, 11.66, 15.56], [0.04, 2.62, 15.71], [4.02, 7.72, 15.88], [2.58, 15.06, 16.0], [1.45, 5.78, 16.03], [2.63, 2.32, 16.04], [-0.01, 15.32, 16.08], [1.21, 14.27, 16.43], [5.3, 9.88, 16.53], [1.28, 2.92, 16.72], [3.94, 10.74, 16.83], [1.74, 7.15, 16.83], [2.71, 9.69, 16.94], [1.45, 4.51, 17.03], [4.11, 0.99, 17.52], [1.22, 13.83, 17.99], [0.89, 2.11, 18.06], [4.54, 7.59, 18.1], [4.11, 11.64, 18.17], [1.32, 8.71, 18.64], [3.98, 5.18, 19.13], [2.71, 0.0, 19.22], [3.69, 2.54, 19.33], [1.39, 14.73, 19.33], [4.15, 6.77, 19.44], [0.03, 15.59, 19.63], [4.12, 11.21, 19.74], [5.34, 10.16, 20.08], [2.79, 7.38, 20.12], [3.97, 3.91, 20.13], [2.75, 10.42, 20.16], [1.4, 1.97, 20.29], [5.38, 7.08, 20.45], [1.78, 13.81, 20.6], [4.4, 12.47, 20.69], [5.34, 3.82, 21.03], [2.75, 3.99, 21.23], [3.98, 14.75, 21.42], [1.26, 11.81, 21.58], [4.07, 8.82, 21.86], [1.35, 5.88, 22.02], [2.68, 0.85, 22.21], [0.09, 1.02, 22.42], [0.93, 8.15, 22.75], [3.55, 6.81, 22.84], [-0.05, 13.55, 22.99], [4.02, 2.88, 23.16], [2.58, 10.21, 23.28], [1.45, 0.96, 23.28], [2.49, 13.27, 23.43], [0.0, 10.46, 23.41], [1.22, 9.4, 23.74], [5.29, 5.11, 23.91], [1.14, 13.92, 24.06], [3.9, 5.94, 24.14], [1.74, 2.39, 23.94], [2.73, 4.81, 24.16], [1.36, 15.52, 24.34], [4.03, 11.92, 24.88], [1.2, 8.87, 25.31], [0.68, 13.31, 25.48], [4.69, 2.24, 25.26], [3.81, 6.82, 25.53], [1.23, 3.82, 25.75], [4.37, 0.27, 27.09], [2.49, 10.93, 26.35], [3.45, 13.5, 26.98], [1.24, 9.92, 26.57], [4.19, 1.9, 26.75], [-0.05, 10.89, 26.59], [3.95, 6.05, 26.98], [5.35, 5.33, 26.91], [2.63, 2.23, 26.92], [3.94, 14.66, 27.98], [2.63, 5.19, 27.26], [1.29, 12.61, 27.61], [5.28, 2.59, 27.72], [1.35, 9.22, 28.04], [4.04, 7.13, 28.24], [-0.04, 14.33, 28.69], [2.75, 15.06, 29.02], [1.23, 6.95, 28.04], [1.28, 0.8, 28.07], [2.11, 15.71, 48.36], [0.41, 2.9, 48.36], [4.03, 1.41, 47.32], [1.29, 4.04, 47.38], [5.34, 15.47, 46.51], [2.62, 3.13, 46.51], [2.6, 0.56, 45.61], [0.03, 2.27, 45.61], [4.01, 4.04, 44.69], [1.32, 1.42, 44.7], [0.53, 0.17, 43.71], [2.11, 2.66, 43.71], [4.82, 2.67, 42.86], [3.24, 0.16, 42.85], [1.3, 4.05, 41.88], [4.03, 1.41, 41.87], [2.73, 2.18, 40.91], [5.33, 0.65, 40.91], [5.31, 3.28, 40.08], [2.65, 15.34, 40.08], [1.32, 1.41, 39.1], [4.01, 4.05, 39.12], [3.23, 2.79, 38.13], [4.74, 15.82, 38.13], [2.03, 15.82, 37.3], [0.52, 2.79, 37.3], [4.03, 1.42, 36.33], [1.3, 4.05, 36.31], [-0.06, 15.33, 35.36], [2.6, 3.28, 35.35], [2.59, 0.63, 34.57], [0.04, 2.2, 34.53], [4.0, 4.15, 33.53], [1.32, 1.4, 33.6], [0.51, 0.14, 32.64], [2.1, 2.66, 32.6], [4.74, 2.82, 31.77], [3.17, 0.18, 31.86], [1.24, 4.05, 30.86], [3.9, 1.5, 30.91], [2.64, 2.19, 29.87], [5.27, 0.82, 30.05], [2.14, 10.45, 48.36], [0.35, 13.42, 48.36], [3.96, 11.93, 47.32], [1.23, 14.56, 47.38], [5.37, 10.21, 46.51], [2.55, 13.65, 46.51], [2.54, 11.08, 45.61], [-0.03, 12.79, 45.61], [3.95, 14.56, 44.69], [1.25, 11.94, 44.7], [0.47, 10.69, 43.71], [2.04, 13.18, 43.71], [4.76, 13.19, 42.86], [3.18, 10.68, 42.85], [1.24, 14.57, 41.88], [3.97, 11.94, 41.87], [2.67, 12.7, 40.91], [5.26, 11.17, 40.91], [5.24, 13.8, 40.08], [2.68, 10.07, 40.08], [1.25, 11.94, 39.1], [3.95, 14.57, 39.12], [3.16, 13.31, 38.13], [4.77, 10.56, 38.13], [2.06, 10.56, 37.3], [0.45, 13.31, 37.3], [3.97, 11.94, 36.33], [1.24, 14.57, 36.31], [-0.03, 10.07, 35.36], [2.54, 13.8, 35.35], [2.54, 11.13, 34.5], [-0.04, 12.7, 34.5], [3.95, 14.55, 33.55], [1.24, 11.91, 33.56], [0.46, 10.68, 32.54], [2.05, 13.15, 32.58], [4.72, 13.25, 31.68], [3.24, 10.52, 31.67], [1.23, 14.51, 30.83], [4.01, 11.88, 30.77], [2.65, 12.43, 29.8], [5.29, 11.25, 29.76], [2.17, 5.19, 48.36], [0.38, 8.16, 48.36], [3.99, 6.67, 47.32], [1.26, 9.3, 47.38], [5.4, 4.95, 46.51], [2.59, 8.39, 46.51], [2.57, 5.82, 45.61], [0.0, 7.53, 45.61], [3.98, 9.3, 44.69], [1.28, 6.68, 44.7], [0.5, 5.43, 43.71], [2.07, 7.92, 43.71], [4.79, 7.93, 42.86], [3.21, 5.42, 42.85], [1.27, 9.31, 41.88], [4.0, 6.68, 41.87], [2.7, 7.44, 40.91], [5.29, 5.91, 40.91], [5.28, 8.54, 40.08], [2.72, 4.81, 40.08], [1.29, 6.68, 39.1], [3.98, 9.31, 39.12], [3.2, 8.05, 38.13], [4.8, 5.3, 38.13], [2.09, 5.3, 37.3], [0.48, 8.05, 37.3], [4.0, 6.68, 36.33], [1.27, 9.31, 36.31], [0.0, 4.81, 35.36], [2.57, 8.54, 35.35], [2.63, 5.92, 34.51], [5.36, 7.46, 34.49], [3.99, 9.25, 33.49], [1.3, 6.72, 33.6], [0.58, 5.44, 32.62], [2.01, 8.02, 32.66], [4.79, 7.96, 31.29], [3.31, 5.38, 31.44], [1.32, 9.43, 30.62], [3.99, 6.66, 30.39], [2.35, 7.42, 30.06], [5.45, 5.7, 29.81]], "largest_force_eV_per_A": 0.065}, "notes_on_the_results": {"warnings": ["Alone, the slab of La₂Si₂O₇ has states deep in its gap, as a face that isn't fully reconstructed does. Its bare levels, the dipole and the work may therefore be far from a real surface's, and so may the line-up where the crystals hardly bond.", "In the slab of CaMoO₄, the elements' potentials have shifted from the bulk's by amounts that differ by 0.36 eV, and their mean places its edges.", "The joined cell has rearranged, moving an atom of La in La₂Si₂O₇ by 1.2 Å, and another search could end elsewhere."]}, "run_times": ["structure search with the learned potential PET-MAD and D3 (258 atoms): 739 s on 16 vCPUs (AMD EPYC).", "r²SCAN+rVV10 potentials and edges of a bulk crystal in our DFT code, 2 runs (12 to 44 atoms): 6 to 11 s each on 16 vCPUs (AMD EPYC).", "HSE06 band edges of a bulk crystal in our DFT code (44 atoms): 19 s on 60 vCPUs (AMD EPYC).", "HSE06 band edges of a bulk crystal in our DFT code (12 atoms): 10 s on 16 vCPUs (AMD EPYC).", "r²SCAN+rVV10 relaxation of a slab in our DFT code, 3 runs (126 to 258 atoms): 273 to 3,664 s each on 16 vCPUs (AMD EPYC, Intel Xeon).", "r²SCAN+rVV10 single point of a slab in our DFT code, 3 runs (126 to 258 atoms): 158 to 573 s each on 16 vCPUs (Intel Xeon)."]}